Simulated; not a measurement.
{"material": "I4/mcm Ba₃TiS₅(001) on Fm-3m MgO(100)", "family": "junctions of semiconductors and insulators", "design": {"substrate": "MgO", "film": "Ba3TiS5", "fit": 1}, "method": "One abrupt interface between two stoichiometric slabs in vacuum, at 0 K, with the film strained to the substrate. Each crystal was relaxed beforehand in r²SCAN+rVV10 in VASP. The learned potential PET-MAD ranked its faces and endings, and with D3 chose the arrangement, and but for a ferromagnet set the film's thinning and inner displacements and each slab's far face, which DFT holds as they are. r²SCAN+rVV10 in our DFT code (PAW, 480 eV, dipole correction) relaxed up to 6 Å on each side of the interface, and the same atoms of each slab alone, for up to three pairs of endings. The values are those of the pair with the highest work of separation less what its two cuts cost in the potential. Band edges are those of the unstrained bulk crystals in HSE06, plus any spin–orbit shift from r²SCAN in VASP, lined up by the atoms' potentials in each slab's middle, and followed to the interface along any field there.", "check_against_measurements": {"summary": "The valence offsets were compared with published measurements on 103 pairs, whatever face was measured, and the conduction offsets on 40, many of them derived from measured gaps. They were 0.91 and 0.93 eV off (root mean square). Half of the valence offsets were within 0.38 eV, but 19 missed by over 1 eV, and the worst by 3.9 eV. Sorted afterwards, those with a face that is said to be made neutral by a partly filled plane, or with a warning of a field, did no better than predicting no change, and those with a gap of over 6 eV were about 1.2 eV off. The work and the dipole are unchecked. About a fifth of the library was added after this comparison: most of its magnets, ordered alloys and semimetals, every crystal of over 24 atoms, and those with Pr, Nd or a noble gas.", "properties": {"valence offset": {"bar": "missed, with a mean error in a change of 0.92 eV, against a bar of 0.35 and 1.76 for predicting no change", "least_change_taken_as_resolved": "0.95 eV"}, "conduction offset": {"bar": "missed, with a mean error in a change of 0.70 eV, against a bar of 0.35 and 1.42 for predicting no change", "least_change_taken_as_resolved": "0.95 eV"}}}, "known_limit": "An outer plane is only partly filled on Ba₃TiS₅(001) (which keeps Ba₂S of a plane of Ba₄S₂). Such a face's bare levels may be far from a real surface's, and so may the line-up where the crystals hardly bond. The comparison with measurements didn't count these among its partly filled polar planes. Our DFT code often warns that a k-mesh, which is shifted off Γ, lacks the crystal's symmetry. For 107 bulk crystals with that warning, the HSE06 gaps were within 0.1 eV of VASP's. Its effect on the slabs is untested.", "warnings": ["Nothing tests whether the two crystals would react, or whether this interface could be grown. Other faces, endings or oxygen contents can give very different values."], "substrate": {"formula": "MgO", "space_group": "Fm-3m", "lattice_lengths_A": [4.185, 4.185, 4.185], "face": "(100)", "cells_in_the_ending": 1, "outer_planes_before_relaxing": "MgO, MgO at 2.1 Å", "hse06_gap_eV": 6.69, "spin_orbit_coupling_included": false, "bare_ionisation_energy_eV": 6.3, "bare_electron_affinity_eV": -0.39}, "film": {"formula": "Ba3TiS5", "space_group": "I4/mcm", "lattice_lengths_A": [8.427, 8.427, 13.868], "face": "(001)", "cells_in_the_ending": 1, "outer_planes_before_relaxing": "Ba₂S, S₄ at 2.1 Å", "hse06_gap_eV": 2.2, "spin_orbit_coupling_included": true, "bare_ionisation_energy_eV": 3.92, "bare_electron_affinity_eV": 1.72}, "fit": "1 cell of Ba₃TiS₅(001) on 8 of MgO(100), with [010] along [001], in 70.0 Å² and 198 atoms; the film is strained by −0.7% and −0.7% in the plane and +0.8% along its normal", "values": {"valence_offset_eV": 2.73, "conduction_offset_eV": -1.76, "work_of_separation_J_per_m2": 0.43, "shortest_distance_across_A": 2.52, "interface_dipole_eV": 0.35, "alignment": "straddling (type I), with the lower conduction edge in Ba₃TiS₅ and the higher valence edge in Ba₃TiS₅"}, "standard_errors": {}, "definitions": {"valence_offset_eV": "The film's valence edge less the substrate's.", "conduction_offset_eV": "The film's conduction edge less the substrate's.", "work_of_separation_J_per_m2": "The energy to part the interface into two relaxed slabs, with the film still strained.", "shortest_distance_across_A": "The shortest distance between an atom of the substrate and one of the film.", "interface_dipole_eV": "How far joining raises the film's levels against the substrate's, from where a common vacuum level puts them."}, "search": ["the learned potential PET-MAD, with D3's dispersion, relaxed 32 placings, and has a work of separation of 0.43 J/m² for this one", "MgO ends, before relaxing and in one cell of its face, in MgO, MgO at 2.1 Å", "Ba₃TiS₅ ends, before relaxing and in one cell of its face, in Ba₂S, S₄ at 2.1 Å"], "other_endings": [], "bonding": "shortest distance across 2.52 Å (S–Mg, the film's atom first); contacts within 1.17 times their covalent radii and 0.7 Å of both atoms' shortest: S–Mg 1.4 per nm² at 2.52 Å, Ba–O 2.9 per nm² at 2.97–3.05 Å, Ba–Mg 5.7 per nm² at 3.35–3.71 Å", "structure": {"cell_A": [[5.918, 5.918, 0.0], [-5.918, 5.918, 0.0], [0.0, 0.0, 56.0]], "symbols": "Mg O Mg O Mg O Mg O Mg O Mg O Mg O Mg O Mg O Mg O Mg O Mg O Mg O Mg O Mg O Mg O Mg O Mg O Mg O Mg O Mg O Mg O Mg O Mg O Mg O Mg O Mg O Mg O Mg O Mg O Mg O Mg O Mg O Mg O Mg O Mg O Mg O Mg O Mg O Mg O Mg O Mg O Mg O Mg O Mg O Mg O Mg O Mg O Mg O Mg O Mg O Mg O Mg O Mg O Mg O Mg O Mg O Mg O Mg O Mg O Mg O Mg O Mg O Mg O Mg O Mg O Mg O Mg O Mg O Mg O Mg O Mg O Ba Ba S S S S S Ba Ba Ti Ti S S S S Ba Ba Ba Ba S S S S S S Ba Ba Ti Ti S S S S Ba Ba Ba Ba S S S S S S Ba Ba Ti Ti S S S S Ba Ba S", "substrate_atoms": 144, "positions_from_the_learned_potential_A": [[2.96, 8.88, 7.6], [-1.48, 4.44, 7.58], [-1.48, 4.44, 9.69], [2.96, 8.88, 9.71], [-0.0, 5.92, 11.78], [-1.48, 4.44, 11.8], [-1.48, 4.44, 13.88], [-2.96, 5.92, 13.88], [-2.96, 2.96, 15.97], [-1.48, 4.44, 15.97], [-1.48, 4.44, 18.07], [-0.0, 2.96, 18.07], [2.96, 8.87, 20.16], [-1.48, 4.44, 20.15], [-1.47, 4.44, 22.24], [-2.96, 2.97, 22.24], [-2.93, 2.96, 24.27], [-1.47, 4.44, 24.4], [-2.96, 5.92, 7.6], [-1.48, 7.4, 7.58], [-1.48, 7.4, 9.69], [-2.96, 5.92, 9.71], [-0.0, 8.88, 11.78], [-1.48, 7.4, 11.8], [-1.48, 7.4, 13.88], [2.96, 2.96, 13.88], [-2.96, 5.92, 15.97], [-1.48, 7.4, 15.97], [-1.48, 7.4, 18.07], [-0.0, 5.92, 18.07], [-2.96, 5.92, 20.16], [-1.48, 7.4, 20.16], [-1.48, 7.41, 22.25], [-2.95, 5.91, 22.26], [-2.96, 5.92, 24.36], [-1.47, 7.39, 24.37], [5.92, 5.92, 7.6], [1.48, 1.48, 7.58], [1.48, 1.48, 9.69], [5.92, 5.92, 9.71], [2.96, 2.96, 11.78], [1.48, 1.48, 11.8], [1.48, 1.48, 13.88], [0.0, 2.96, 13.88], [0.0, 0.0, 15.97], [1.48, 1.48, 15.97], [1.48, 1.48, 18.07], [-2.96, 5.92, 18.07], [0.0, 11.84, 20.16], [-4.43, 7.4, 20.15], [-4.43, 7.39, 22.26], [-5.9, 5.92, 22.25], [5.9, 5.91, 24.4], [-4.44, 7.4, 24.39], [-0.0, 2.96, 7.6], [1.48, 4.44, 7.58], [1.48, 4.44, 9.69], [-0.0, 2.96, 9.71], [2.96, 5.92, 11.78], [1.48, 4.44, 11.8], [1.48, 4.44, 13.88], [0.0, 5.92, 13.88], [-0.0, 2.96, 15.97], [1.48, 4.44, 15.97], [1.48, 4.44, 18.07], [2.96, 2.96, 18.07], [0.0, 2.96, 20.16], [1.48, 4.44, 20.15], [1.5, 4.45, 22.28], [0.0, 2.96, 22.23], [-0.01, 2.93, 24.25], [1.42, 4.4, 24.41], [-0.0, 5.92, 7.6], [1.48, 7.4, 7.58], [1.48, 7.4, 9.69], [-0.0, 5.92, 9.71], [2.96, 8.88, 11.78], [1.48, 7.4, 11.8], [1.48, 7.4, 13.88], [0.0, 8.88, 13.88], [-0.0, 5.92, 15.97], [1.48, 7.4, 15.97], [1.48, 7.4, 18.07], [2.96, 5.92, 18.07], [0.01, 5.92, 20.16], [1.48, 7.4, 20.15], [1.5, 7.38, 22.27], [0.01, 5.92, 22.25], [0.0, 5.93, 24.31], [1.47, 7.44, 24.45], [-0.0, 8.88, 7.6], [1.48, 10.36, 7.58], [1.48, 10.36, 9.69], [-0.0, 8.88, 9.71], [-2.96, 5.92, 11.78], [1.48, 10.36, 11.8], [-4.44, 4.44, 13.88], [-5.92, 5.92, 13.88], [-0.0, 8.88, 15.97], [-4.44, 4.44, 15.97], [-4.44, 4.44, 18.07], [-2.96, 2.96, 18.07], [0.0, 8.88, 20.17], [-4.44, 4.44, 20.15], [1.47, 10.36, 22.26], [0.02, 8.87, 22.24], [-0.02, 8.89, 24.31], [-4.42, 4.43, 24.41], [2.96, 2.96, 7.6], [4.44, 4.44, 7.58], [4.44, 4.44, 9.69], [2.96, 2.96, 9.71], [5.92, 5.92, 11.78], [4.44, 4.44, 11.8], [4.44, 4.44, 13.88], [2.96, 5.92, 13.88], [2.96, 2.96, 15.97], [4.44, 4.44, 15.97], [4.44, 4.44, 18.07], [-0.0, 8.88, 18.07], [2.96, 2.96, 20.17], [-1.48, 10.35, 20.15], [4.42, 4.46, 22.27], [2.95, 2.95, 22.25], [-2.94, 8.89, 24.37], [-1.45, 10.33, 24.29], [2.96, 5.92, 7.6], [4.44, 7.4, 7.58], [4.44, 7.4, 9.69], [2.96, 5.92, 9.71], [-0.0, 2.96, 11.78], [4.44, 7.4, 11.8], [-1.48, 1.48, 13.88], [2.96, 8.88, 13.88], [2.96, 5.92, 15.97], [-1.48, 1.48, 15.97], [4.44, 7.4, 18.07], [5.92, 5.92, 18.07], [2.96, 5.92, 20.16], [-1.48, 1.48, 20.15], [4.42, 7.36, 22.26], [2.95, 5.92, 22.23], [3.0, 5.89, 24.71], [-1.46, 1.51, 24.34], [-1.34, 1.81, 48.07], [0.36, 6.56, 47.98], [2.94, 5.44, 48.42], [2.1, 8.34, 46.15], [-0.16, 4.12, 46.19], [-1.55, 8.1, 46.0], [0.27, 0.49, 45.94], [3.25, 5.24, 44.75], [-2.74, 5.35, 44.44], [0.19, 2.39, 44.75], [0.29, 8.27, 44.76], [-1.52, 2.33, 43.32], [0.35, 6.49, 43.38], [1.98, 2.47, 43.38], [0.23, 10.01, 43.32], [-1.66, 8.29, 41.24], [2.15, 8.28, 41.24], [0.24, 0.46, 41.24], [0.25, 4.28, 41.24], [-2.72, 5.33, 41.24], [3.2, 5.33, 41.24], [2.02, 2.37, 39.11], [0.24, 10.06, 39.11], [-1.53, 2.37, 39.11], [0.25, 6.51, 39.11], [-2.72, 5.33, 37.75], [3.2, 5.33, 37.74], [0.24, 8.29, 37.75], [0.24, 2.37, 37.74], [-1.53, 8.29, 36.38], [0.24, 0.6, 36.38], [2.02, 8.29, 36.38], [0.25, 4.14, 36.38], [-1.66, 2.37, 34.25], [2.15, 2.36, 34.25], [0.24, 6.38, 34.25], [0.25, 10.19, 34.25], [3.2, 5.33, 34.25], [-2.71, 5.33, 34.25], [2.03, 8.2, 32.13], [0.27, 4.13, 32.18], [-1.49, 8.3, 32.16], [0.16, 0.63, 32.11], [3.27, 5.27, 30.86], [-2.75, 5.36, 31.03], [0.23, 2.42, 30.73], [0.25, 8.26, 30.73], [-1.52, 2.76, 29.31], [0.24, 6.45, 29.34], [2.11, 2.38, 29.53], [0.41, 10.08, 29.47], [1.98, 8.21, 27.54], [0.72, 4.03, 27.47], [3.2, 5.56, 27.13]], "relaxed_positions_A": [[2.96, 8.88, 7.6], [-1.48, 4.44, 7.58], [-1.48, 4.44, 9.69], [2.96, 8.88, 9.71], [-0.0, 5.92, 11.78], [-1.48, 4.44, 11.8], [-1.48, 4.44, 13.88], [-2.96, 5.92, 13.88], [-2.96, 2.96, 15.97], [-1.48, 4.44, 15.97], [-1.48, 4.44, 18.07], [0.0, 2.96, 18.07], [2.96, 8.87, 20.16], [-1.48, 4.44, 20.17], [-1.48, 4.45, 22.25], [-2.96, 2.96, 22.26], [-2.93, 2.96, 24.27], [-1.47, 4.43, 24.44], [-2.96, 5.92, 7.6], [-1.48, 7.4, 7.58], [-1.48, 7.4, 9.69], [-2.96, 5.92, 9.71], [-0.0, 8.88, 11.78], [-1.48, 7.4, 11.8], [-1.48, 7.4, 13.88], [2.96, 2.96, 13.88], [-2.96, 5.92, 15.97], [-1.48, 7.4, 15.97], [-1.48, 7.4, 18.07], [0.0, 5.92, 18.07], [-2.96, 5.92, 20.16], [-1.48, 7.39, 20.17], [-1.48, 7.4, 22.27], [-2.96, 5.91, 22.28], [-2.96, 5.92, 24.38], [-1.48, 7.39, 24.39], [5.92, 5.92, 7.6], [1.48, 1.48, 7.58], [1.48, 1.48, 9.69], [5.92, 5.92, 9.71], [2.96, 2.96, 11.78], [1.48, 1.48, 11.8], [1.48, 1.48, 13.88], [0.0, 2.96, 13.88], [0.0, 0.0, 15.97], [1.48, 1.48, 15.97], [1.48, 1.48, 18.07], [-2.96, 5.92, 18.07], [-0.0, 11.83, 20.17], [-4.44, 7.39, 20.17], [-4.44, 7.39, 22.27], [-5.91, 5.92, 22.28], [5.9, 5.91, 24.41], [-4.44, 7.4, 24.42], [-0.0, 2.96, 7.6], [1.48, 4.44, 7.58], [1.48, 4.44, 9.69], [-0.0, 2.96, 9.71], [2.96, 5.92, 11.78], [1.48, 4.44, 11.8], [1.48, 4.44, 13.88], [0.0, 5.92, 13.88], [0.0, 2.96, 15.97], [1.48, 4.44, 15.97], [1.48, 4.44, 18.07], [2.96, 2.96, 18.07], [0.0, 2.96, 20.17], [1.48, 4.44, 20.17], [1.5, 4.45, 22.29], [-0.0, 2.96, 22.25], [-0.02, 2.92, 24.26], [1.42, 4.4, 24.46], [-0.0, 5.92, 7.6], [1.48, 7.4, 7.58], [1.48, 7.4, 9.69], [-0.0, 5.92, 9.71], [2.96, 8.88, 11.78], [1.48, 7.4, 11.8], [1.48, 7.4, 13.88], [0.0, 8.88, 13.88], [0.0, 5.92, 15.97], [1.48, 7.4, 15.97], [1.48, 7.4, 18.07], [2.96, 5.92, 18.07], [0.01, 5.92, 20.17], [1.48, 7.4, 20.17], [1.5, 7.38, 22.28], [0.01, 5.92, 22.28], [-0.01, 5.94, 24.33], [1.47, 7.44, 24.5], [-0.0, 8.88, 7.6], [1.48, 10.36, 7.58], [1.48, 10.36, 9.69], [-0.0, 8.88, 9.71], [-2.96, 5.92, 11.78], [1.48, 10.36, 11.8], [-4.44, 4.44, 13.88], [-5.92, 5.92, 13.88], [0.0, 8.88, 15.97], [-4.44, 4.44, 15.97], [-4.44, 4.44, 18.07], [-2.96, 2.96, 18.07], [0.0, 8.88, 20.17], [-4.44, 4.44, 20.17], [1.47, 10.36, 22.27], [0.02, 8.86, 22.27], [-0.03, 8.89, 24.32], [-4.42, 4.42, 24.44], [2.96, 2.96, 7.6], [4.44, 4.44, 7.58], [4.44, 4.44, 9.69], [2.96, 2.96, 9.71], [5.92, 5.92, 11.78], [4.44, 4.44, 11.8], [4.44, 4.44, 13.88], [2.96, 5.92, 13.88], [2.96, 2.96, 15.97], [4.44, 4.44, 15.97], [4.44, 4.44, 18.07], [0.0, 8.88, 18.07], [2.96, 2.96, 20.17], [-1.48, 10.35, 20.17], [4.42, 4.46, 22.29], [2.95, 2.95, 22.28], [-2.94, 8.88, 24.37], [-1.46, 10.33, 24.33], [2.96, 5.92, 7.6], [4.44, 7.4, 7.58], [4.44, 7.4, 9.69], [2.96, 5.92, 9.71], [-0.0, 2.96, 11.78], [4.44, 7.4, 11.8], [-1.48, 1.48, 13.88], [2.96, 8.88, 13.88], [2.96, 5.92, 15.97], [-1.48, 1.48, 15.97], [4.44, 7.4, 18.07], [5.92, 5.92, 18.07], [2.96, 5.92, 20.17], [-1.48, 1.48, 20.17], [4.42, 7.36, 22.28], [2.94, 5.92, 22.27], [3.01, 5.88, 24.71], [-1.47, 1.51, 24.37], [-1.35, 1.83, 47.93], [0.36, 6.59, 47.84], [2.94, 5.46, 48.28], [2.1, 8.36, 46.01], [-0.16, 4.15, 46.04], [-1.55, 8.13, 45.86], [0.27, 0.52, 45.8], [3.25, 5.26, 44.6], [-2.74, 5.38, 44.3], [0.19, 2.41, 44.61], [0.29, 8.3, 44.62], [-1.52, 2.36, 43.18], [0.35, 6.52, 43.24], [1.98, 2.5, 43.24], [0.22, 10.03, 43.18], [-1.66, 8.31, 41.1], [2.15, 8.31, 41.1], [0.24, 0.49, 41.1], [0.25, 4.3, 41.1], [-2.72, 5.35, 41.09], [3.2, 5.35, 41.1], [2.01, 2.39, 38.97], [0.24, 10.08, 38.97], [-1.53, 2.4, 38.97], [0.25, 6.54, 38.97], [-2.72, 5.35, 37.6], [3.2, 5.35, 37.6], [0.24, 8.31, 37.6], [0.24, 2.39, 37.6], [-1.53, 8.31, 36.24], [0.24, 0.62, 36.24], [2.01, 8.31, 36.24], [0.24, 4.17, 36.24], [-1.66, 2.4, 34.11], [2.15, 2.39, 34.11], [0.24, 6.41, 34.11], [0.25, 10.22, 34.11], [3.2, 5.35, 34.11], [-2.72, 5.35, 34.11], [2.02, 8.19, 31.95], [0.3, 4.16, 32.02], [-1.48, 8.34, 32.03], [0.15, 0.67, 31.98], [3.28, 5.28, 30.64], [-2.74, 5.38, 30.9], [0.23, 2.43, 30.59], [0.24, 8.28, 30.58], [-1.51, 2.84, 29.18], [0.13, 6.5, 29.16], [2.11, 2.35, 29.39], [0.43, 10.13, 29.35], [1.96, 8.26, 27.4], [0.74, 4.07, 27.33], [3.21, 5.61, 27.21]], "largest_force_eV_per_A": 0.047}, "run_times": ["structure search with the learned potential PET-MAD and D3 (198 atoms): 232 s on 16 vCPUs (AMD EPYC).", "r²SCAN+rVV10 potentials and edges of a bulk crystal in our DFT code, 2 runs (2 to 18 atoms): 6 to 9 s each on 16 vCPUs (AMD EPYC, Intel Xeon).", "HSE06 band edges of a bulk crystal in our DFT code, 2 runs (2 to 18 atoms): 4 to 25 s each on 16 vCPUs (AMD EPYC, Intel Xeon).", "r²SCAN+rVV10 relaxation of a slab in our DFT code, 3 runs (54 to 198 atoms): 53 to 639 s each on 16 vCPUs (AMD EPYC, Intel Xeon).", "r²SCAN+rVV10 single point of a slab in our DFT code, 3 runs (54 to 198 atoms): 48 to 374 s each on 16 vCPUs (AMD EPYC)."]}